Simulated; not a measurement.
{"reaction": "CuCl + GeH4 → CuH + GeH3Cl", "what": "Exchange of ligands in the gas: Cl on Cu changes places with H on the Ge of GeH4.", "about": "One reaction of two uncharged molecules in the gas. The first is a precursor for atomic layer or chemical vapour deposition, a fragment of one or the product of its earlier exchanges, and the other a co-reactant, etchant, by-product or radical that it may meet. Such reactions run where doses overlap, and are only analogues of those on a surface. The reaction was listed by rule, so the same pair may react faster in another way, and its molecules may never have been made. Each is taken as a monomer, though some, such as BH3 and many of Al's, dimerise. Formulas show which atoms are joined, and no multiple bonds.", "method": {"program": "PySCF 2.15.1, in Gaussian basis sets with density fitting. Elements beyond Kr have scalar-relativistic core potentials, and lighter ones no relativity.", "search": "The learned potential OrbMol-v2 searched each molecule's shapes, conformers and spins. It sought the path from random guesses with the bonds half made, and by drawing the free molecules together, and followed each saddle down on both sides. Isomers of one complex are taken to interconvert freely.", "structures": "The lowest few forms of each molecule and the lowest path's saddles were relaxed in ωB97X-D3(BJ), in def2-TZVP with def2-SVP on C and H. So were that path's intermediates, and the reactants' complex and the deepest one where the potential binds them by over 34 kJ/mol, in one whole spin. That functional also gave the harmonic vibrations (by finite differences), the dipoles, the Mayer bond orders and the Hirshfeld charges, whose free atoms are spherical, spin-restricted Hartree–Fock ones.", "energies": "Single points on those structures in def2-TZVPD, with no counterpoise correction. ωB97M-V is the main method, and each molecule has the spin that is lowest in it. Open shells are unrestricted, and so is a singlet saddle, pair's complex or molecule with a partly filled d shell, where ωB97X-D3(BJ) finds that lower. Those states were tested for stability only in that functional, from which the others start. The d⁰ molecules of Cr, Ru and Os were tested too, unless a doubt says otherwise, but are taken as open shells only where all four functionals prefer that by 8 kJ/mol or more, since exact exchange favours it. Other singlet molecules are restricted and untested. r²SCAN has no exact exchange, and usually puts barriers too low. Spin–orbit coupling is left out, but for the levels of free O, OH and halogen atoms, which are from separate first-order PBE0 runs in our DFT code.", "CCSD(T)": "On restricted Hartree–Fock orbitals with a frozen core, in def2-TZVPP, plus MP2's change on going to def2-QZVPP. It isn't extrapolated to a complete basis. Transition metals' outer s and p shells, and the d shells of Ga to Br and In to I, are correlated in these valence bases with no counterpoise correction, which overbinds their saddles and complexes (by up to 26 kJ/mol, or 39%, in a few tests in MP2).", "thermal_terms": "Ideal gases at 1 bar, of rigid rotors with unscaled harmonic vibrations, each in one conformer. The entropy of modes under about 100 cm⁻¹ is damped by Grimme's formula. All the methods share these terms.", "rates": "Transition-state theory from the free reactants over each saddle, with Eckart's tunnelling. That is in series with their meeting, as hard spheres 5 Å across, and with the products' parting, by detailed balance with such a meeting (or for a single product, with its falling apart at kT/h). They're forward rates, in the limit of high pressure, with any complex in a steady state. An error of 10 kJ/mol changes one eightfold at 300 °C. The shared entropies' error can be tenfold too, and isn't in the spread."}, "known_errors": ["Against measurements on small molecules, ωB97M-V missed three of our five marks. Its reaction enthalpies are off by 7 kJ/mol on average (8%) in 27 cases with no transition metal, which passed, and by 20 (24%) in 14 with one, which missed. Its 16 rates of abstraction are off threefold on average, which passed. Its 12 other rates are off twentyfold, and their changes between like cases by 106%, which missed. The worst are its only two of transition metals: Ti(NMe2)4 with NH3 is ten million times too slow, for no known reason, and Fe(CO)4 with H2, which changes spin, 20,000 times too fast. Its 20 activation energies are off by 7 kJ/mol (42%), which missed. In that order CCSD(T), which lacks that Ti case, is off by 6%, 16%, elevenfold, eightfold and 21%. Four more cases have no calculated rate. Nearly all the rates are of silanes and germanes, and none is of Mo, W, Ru, Rh or Ir, nor of an exchange between centres, a silylation, an addition to an oxo or a transfer of O.", "In 47 random cases with a rate, most of them small, a separate search from other random starts gave one over ten times higher in 1 (2%), by 300,000 times, and over ten times lower in 2.", "DFT refines only the potential's lowest saddle for a stage, unless that fails. "], "molecules": {"CuCl": {"spin": "singlet", "reacting_bonds": ["Cu–Cl 2.08 Å, order 0.94"], "charges_e": ["Cu +0.42"], "dipole_D": 5.57, "symmetry_number": 1}, "GeH4": {"spin": "singlet", "reacting_bonds": ["Ge–H 1.53 Å, order 0.96"], "charges_e": ["Ge +0.24"], "dipole_D": 0.0, "symmetry_number": 12}, "CuH": {"spin": "singlet", "reacting_bonds": ["Cu–H 1.49 Å, order 1.02"], "charges_e": ["Cu +0.20"], "dipole_D": 3.02, "symmetry_number": 1}, "GeH3Cl": {"spin": "singlet", "reacting_bonds": ["Ge–Cl 2.15 Å, order 1.01"], "charges_e": ["Ge +0.33"], "dipole_D": 2.04, "symmetry_number": 3}}, "reaction_enthalpy_at_298_K_kJ_mol": {"ωB97M-V": 54.8, "PW6B95-D3(BJ)": 52.6, "PBE0-D3(BJ)": 51.7, "r²SCAN-D4": 46.2, "CCSD(T)": 56.0, "range": "9.8 kJ/mol, 19% of their mean size", "signs": "agree"}, "of_which_zero_point_kJ_mol": -4.5, "reaction_entropy_at_298_K_J_mol_K": 5.4, "ωB97M-V_reaction_free_energy_at_1_bar_kJ_mol": {"100 °C": 52.7, "200 °C": 52.1, "300 °C": 51.3, "400 °C": 50.5}, "paths": [{"whole_spin": "singlet", "tries": 192, "path": "The lowest found. A lower one may exist.", "stages": [{"saddle_between": "the reactants' complex and the products' complex, by descents in DFT", "imaginary_mode_cm-1": "148i", "enthalpy_over_the_free_reactants_at_298_K_kJ_mol": {"ωB97M-V": 21.4, "PW6B95-D3(BJ)": 13.0, "PBE0-D3(BJ)": 5.5, "r²SCAN-D4": -36.7, "CCSD(T)": 6.0, "range": "58.1 kJ/mol, 352% of their mean size", "signs": "differ"}, "of_which_zero_point_kJ_mol": 2.1, "entropy_at_298_K_J_mol_K": -125.3, "parting": ["Cu–Cl 2.12 Å, order 0.78", "Ge–H 2.81 Å, order 0.09"], "forming": ["Cu–H 1.49 Å, order 0.85", "Ge–Cl 2.69 Å, order 0.33"], "other_bonds_between_the_two": ["Cu–Ge 2.37 Å, order 0.55"], "charge_on_the_first_reactants_atoms_e": 0.05, "structure_Å": "Cu 0.00 0.00 0.00; Cl -0.80 1.50 -1.25; Ge -0.44 1.87 1.38; H 0.51 -0.76 1.18; H -1.36 1.15 2.37; H 1.00 2.07 1.87; H -1.05 3.21 0.96"}], "lowest_complexes_found": [{"what": "the reactants' complex", "enthalpy_over_the_free_reactants_at_298_K_kJ_mol": {"ωB97M-V": -86.3, "PW6B95-D3(BJ)": -88.2, "PBE0-D3(BJ)": -95.2, "r²SCAN-D4": -118.6, "range": "32.3 kJ/mol, 33% of their mean size", "signs": "agree"}, "entropy_at_298_K_J_mol_K": -106.3, "parting": ["Cu–Cl 2.09 Å, order 0.99", "Ge–H 1.63 Å, order 0.56"], "forming": ["Cu–H 1.60 Å, order 0.41", "Ge–Cl 4.47 Å, order 0.03"], "other_bonds_between_the_two": ["Cu–Ge 2.50 Å, order 0.42"], "charge_on_the_first_reactants_atoms_e": -0.13}]}], "rates": {"°C": [100, 200, 300, 400], "log10_rate_constant_cm3_per_molecule_and_s": {"ωB97M-V": [-16.9, -15.5, -14.7, -14.3], "PW6B95-D3(BJ)": [-16.6, -15.0, -14.2, -13.7], "PBE0-D3(BJ)": [-16.4, -14.8, -13.9, -13.3], "r²SCAN-D4": [-15.6, -14.2, -13.3, -12.6], "CCSD(T)": [-17.0, -15.3, -14.2, -13.5], "range": [1.4, 1.3, 1.4, 1.7]}, "ωB97M-V_log10_chance_per_collision": [-7.4, -6.0, -5.3, -4.9], "ωB97M-V_limited_at_300_°C_by": "a saddle", "ωB97M-V_tunnelling_factor_at_the_highest_saddle": [1.0, 1.0, 1.0, 1.0]}, "run_times": ["search over shapes, conformers and spins, with the learned potential OrbMol-v2, 4 runs (2 to 5 atoms): 8 to 12 s each on 4 vCPUs (AMD EPYC, Intel Xeon).", "ωB97X-D3(BJ) relaxations and vibrations, and single points in four functionals, in PySCF, 2 runs (2 atoms): 14 to 22 s each on 16 vCPUs (AMD EPYC).", "ωB97X-D3(BJ) relaxations and vibrations, and single points in four functionals, in PySCF, 2 runs (5 atoms): 24 to 82 s each on 4 vCPUs (AMD EPYC).", "search for a reaction's path, with the learned potential OrbMol-v2, 2 runs (7 atoms): 114 to 147 s each on 16 vCPUs (AMD EPYC, Intel Xeon).", "ωB97X-D3(BJ) saddle search and vibrations, and single points in four functionals, in PySCF (7 atoms): 371 s on 8 vCPUs (AMD EPYC).", "ωB97X-D3(BJ) relaxation of a complex, its vibrations, and single points in four functionals, in PySCF (7 atoms): 183 s on 8 vCPUs (AMD EPYC).", "CCSD(T) in a triple-zeta basis, and MP2 in that and a quadruple-zeta one, in PySCF (7 atoms): 501 s on 8 vCPUs (AMD EPYC).", "CCSD(T) in a triple-zeta basis, and MP2 in that and a quadruple-zeta one, in PySCF, 4 runs (2 to 5 atoms): 11 to 59 s each on 4 vCPUs (AMD EPYC)."]}